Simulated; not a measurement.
{"formula": "Ba3MnThS6", "space_group": "R-3c", "property": "effective masses", "method": {"name": "r²SCAN+rVV10 without spin–orbit coupling or phonons, as the bare bands' conductivity masses, averaged over each edge's carriers at 300 K", "program": "The DFT code and BoltzTraP2 26.3.1"}, "notes": ["A carrier's mass is the harmonic mean over directions.", "The distance to the next band is the least at one k-point, among the states within 0.1 eV of the edge.", "The masses are averaged over magnetic domains.", "Spin–orbit coupling splits a degenerate valence top, and can make the holes' density-of-states mass lighter.", "The moments are held in their order, which a real crystal may have lost at 300 K. Another order, even of nearly the same energy, can halve or double a heavy mass.", "In reality an actinide's 5f bands are much changed by spin–orbit coupling and by correlation, which are left out, so the figures for any edge that is made of them are only a rough guide.", "The remaining notes are on the crystal's structure and ground state.", "Without a U, the gap in r²SCAN+rVV10 of a compound with moments on an open d shell can be several times too narrow.", "r²SCAN+rVV10 can choose the wrong magnetic order, or give one to a crystal that really has none."], "caution": "Some of these results are doubtful; see the notes after them.", "values": {"electron_mass_mₑ": 4.7, "electron_masses_by_direction_mₑ": {"in the ab plane": 6.1, "along c": 3.2}, "electron_density_of_states_mass_mₑ": 7.9, "effective_density_of_conduction_states_at_300_K_per_cm3": 5.6e+20, "distance_to_the_next_conduction_band_of_its_spin_eV": 0.0, "hole_mass_mₑ": 2.8, "hole_masses_by_direction_mₑ": {"in the ab plane": 2.8, "along c": 2.9}, "hole_density_of_states_mass_mₑ": 7.0, "effective_density_of_valence_states_at_300_K_per_cm3": 4.6e+20, "distance_to_the_next_valence_band_of_its_spin_eV": 0.0}, "structure": {"cell": {"a": 12.086, "c": 13.842}, "sites": [["Ba", "18e", 0.3796, 0, 0.25], ["Mn", "6b", 0, 0, 0], ["Th", "6a", 0, 0, 0.25], ["S", "36f", 0.0258, 0.1826, 0.3847]], "relaxed_in": "r²SCAN+rVV10", "starting_structure": "a guess, made by putting other elements into another crystal's structure, and relaxing or resizing it with learned potentials"}, "ground_state": {"method": "r²SCAN+rVV10", "program": "dft", "energy_above_hull_meV_per_atom": 1, "magnetic_order": "antiferromagnetic"}, "notes_on_the_results": {"notes": ["Two bands of one spin meet at the conduction bottom, to within 5 meV.", "Two bands of one spin meet at the valence top, to within 5 meV.", "The magnetic cell is twice as large as the crystal's primitive cell. That folds the bands, so the next band can be the same one, brought from another wavevector.", "The remaining notes are on the crystal's structure and ground state.", "In rougher runs, whose k-points may differ, another magnetic order lies only 1.3 meV per Mn above the one that is given, and has a gap in r²SCAN+rVV10 that is about 0.3 eV narrower."], "on_the_method": {"known_error": "We have no test on magnets or on bands as narrow as its electrons', whose masses depend strongly on the functional, and whose real carriers often hop as small polarons."}}, "run_times": {"this_property": ["r²SCAN+rVV10 single point with band energies, 8 runs (44 atoms, 40 k-points, spin-polarised): from 1.8 min (bands at 20 k-points) to 11 min (bands at 160 k-points) on 16 vCPUs, summing to 46 min.", "BoltzTraP2, band interpolation and Boltzmann transport (44 atoms, 22 bands, 390 irreducible k-points): 5 s on 4 vCPUs (AMD EPYC).", "Together these used 12 vCPU-hours."]}}